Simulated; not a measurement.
{"formula": "Cs2LiAcCl6", "space_group": "Fm-3m", "property": "effective masses", "method": {"name": "r²SCAN+rVV10 without spin–orbit coupling or phonons, as the bare bands' conductivity masses, averaged over each edge's carriers at 300 K", "program": "The DFT code and BoltzTraP2 26.3.1", "known_error": "In our tests against HSE06 with spin–orbit coupling, r²SCAN's mean masses were 8% off for the electrons of 12 semiconductors and 13% off for the holes of nine, which were mostly too light."}, "notes": ["The distance to the next band is the least at one k-point, among the states within 0.1 eV of the edge.", "Spin–orbit coupling on its heavy atoms can change the masses markedly.", "Spin–orbit coupling splits a degenerate valence top, and in our tests on nine cubic crystals made the holes' density-of-states mass 1.8 times lighter.", "The remaining notes are on the crystal's structure and ground state.", "The gap of a halide in r²SCAN+rVV10 is typically 25 to 35% too narrow, by our tests."], "structure": {"cell": {"a": 10.767}, "sites": [["Cs", "8c", 0.25, 0.25, 0.25], ["Li", "4a", 0, 0, 0], ["Ac", "4b", 0.5, 0.5, 0.5], ["Cl", "24e", 0.2362, 0, 0]], "relaxed_in": "r²SCAN+rVV10", "starting_structure": "a guess, made by putting other elements into another crystal's structure, and relaxing or resizing it with learned potentials"}, "values": {"electron_mass_mₑ": 0.89, "electron_density_of_states_mass_mₑ": 1.2, "effective_density_of_conduction_states_at_300_K_per_cm3": 3.1e+19, "conduction_bottom_at": "Γ", "distance_to_the_next_conduction_band_eV": 0.0, "hole_mass_mₑ": 2.5, "hole_density_of_states_mass_mₑ": 9.7, "effective_density_of_valence_states_at_300_K_per_cm3": 7.6e+20, "valence_top_at": "Γ", "distance_to_the_next_valence_band_eV": 0.0}, "ground_state": {"method": "r²SCAN+rVV10", "program": "dft", "energy_above_hull_meV_per_atom": 44, "magnetic_order": "none"}, "notes_on_the_results": {"notes": ["Three bands meet at the valence top, to within 5 meV."]}, "run_times": {"this_property": ["r²SCAN+rVV10 single point with band energies, 3 runs (10 atoms, 3×3×3 k-mesh): from 16 s (bands at 1 k-point) to 26 s (bands at 16 k-points) on 4 vCPUs (Intel Xeon), summing to 66 s.", "r²SCAN+rVV10 single point with band energies, 4 runs (10 atoms, 3×3×3 k-mesh): from 10 s (bands at 80 k-points) to 40 s (bands at 320 k-points) on 16 vCPUs (Intel Xeon), summing to 1.7 min.", "BoltzTraP2, band interpolation and Boltzmann transport (10 atoms, 12 bands, 247 irreducible k-points): 11 s on 4 vCPUs (Intel Xeon).", "Together these used 33 vCPU-minutes."]}}